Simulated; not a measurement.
{"material": "I4/mcm Ta₂Si(101) on C2/c LuNbO₄(010)", "family": "metals on semiconductors and insulators", "design": {"substrate": "LuNbO4", "film": "Ta2Si", "fit": 1}, "method": "One abrupt interface between two stoichiometric slabs in vacuum, at 0 K, with the film strained to the substrate. Indices are on the axes of each space group's standard setting. Each crystal was relaxed beforehand in r²SCAN+rVV10 in VASP. The learned potential PET-MAD ranked its faces and endings, and with D3 chose the arrangement, and but for magnetic metals and some other magnets set the film's thinning and inner displacements and each slab's far face, which DFT holds as they are. r²SCAN+rVV10 in our DFT code (PAW, 480 eV, dipole correction) relaxed up to 6 Å on each side of the interface, and the same atoms of each slab alone, for up to three pairs of endings. The values are those of the pair with the highest work of separation less the cost of its two cuts, which is the potential's less what the bare slabs gain in DFT. Band edges are those of the unstrained bulk crystals in HSE06, plus any spin–orbit shift from r²SCAN in VASP, lined up by the atoms' potentials in each slab's middle, and followed to the interface along any field there.", "check_against_measurements": {"summary": "The barriers were compared with published measurements on 249 pairs, whatever face was measured and with a pair's two barriers related by its measured gap, and were 0.45 eV off for electrons and 0.53 for holes (root mean square), with the largest misses on wide gaps. Their differences between two substrates under one metal beat predicting none, though for electrons only narrowly without the gaps of over 5 eV, but those between two metals on one substrate didn't: they were 0.44 eV off against 0.38, though 70% of those measured at 0.2 eV or more had the right sign. The works were compared with those of 62 pairs, mostly from liquid drops on ceramics or glass and then raised by 28% (the median by which the solid metals' calculated surface energies exceed their liquids' measured surface tensions), and were 0.76 J/m² too high on average, most of all on nitrides, SiC and diamond, and their differences were worse than predicting none (1.04 against 0.54 J/m²). The dipole is unchecked. Where two metals' barriers were calculated to differ by 0.65 eV or more, the measured difference was typically a third of that, so a ranking of metals is the calculation's, and may not hold in real contacts. The 25 electron barriers that were calculated at 0.6 eV or less, with 1.5 eV or more for holes, were 0.5 eV too low on average. About a fifth of the library was added after this comparison: most of its magnets, ordered alloys and semimetals, every crystal of over 24 atoms, and those with Pr, Nd or a noble gas. Eleven electron barriers with those metals, seven of them Cr's, were then 0.77 eV off, or 0.43 without Cr on BN, which was 2.2 eV too low. Three more were stopped unfinished.", "properties": {"electron barrier": {"bar": "missed, with an error in a change of substrate of 0.63 eV, against a bar of 0.40 and 1.31 for predicting no change", "least_change_taken_as_resolved": "0.65 eV"}, "hole barrier": {"bar": "missed, with an error in a change of substrate of 0.80 eV, against a bar of 0.40 and 1.71 for predicting no change", "least_change_taken_as_resolved": "0.8 eV"}}, "failed": {"a barrier's change between two metals on one substrate": "an error of 0.44 eV, against a bar of 0.40 and 0.38 for predicting no change", "work of separation": "an error in a change of 1.04 J/m², against a bar of 0.45 and 0.54 for predicting no change"}}, "known_limit": "Against measurements of liquid metals on crystals with a gap, this method's works of separation did worse than predicting no change. They are those of ideal, clean faces, and can be many times the measured ones, above all on diamond, SiC and nitrides. Where our DFT code holds a lanthanide's 4f shell in the core, it uses pslibrary's PAW files with an added f projector. That projector was set by agreement with VASP, so a repeat in VASP isn't wholly independent.", "warnings": ["The 4f electrons of Lu are held in the core, as for a trivalent atom, by pslibrary's PAW files with an added f projector that was set by agreement with VASP.", "Nothing tests how far the two crystals would react in time, or whether this interface could be grown. Other faces, endings or oxygen contents can give very different values."], "caution": "Some of these results are doubtful; see the notes after them.", "substrate": {"formula": "LuNbO4", "space_group": "C2/c", "lattice_lengths_A": [6.954, 10.71, 5.019], "face": "(010)", "cells_in_the_ending": 1, "outer_planes_before_relaxing": "O₂, LuNb at 1.0 Å, O₂ at 1.9 Å, O₂ at 2.6 Å", "on_the_relaxed_bare_face": "each element's outermost atom lies at a depth of 0.0 Å for O, 1.0 Å for Lu and 1.0 Å for Nb", "hse06_gap_eV": 5.2, "r2scan_rvv10_gap_without_spin_orbit_coupling_eV": 4.1, "spin_orbit_coupling_included": true, "bare_ionisation_energy_eV": 8.67, "bare_electron_affinity_eV": 3.46}, "film": {"formula": "Ta2Si", "space_group": "I4/mcm", "lattice_lengths_A": [6.152, 6.152, 5.042], "face": "(101)", "cells_in_the_ending": 1, "outer_planes_before_relaxing": "Ta, Si at 0.3 Å, Ta at 0.7 Å, Ta at 1.9 Å", "on_the_relaxed_bare_face": "each element's outermost atom lies at a depth of 0.0 Å for Si and 0.1 Å for Ta", "note": "The lattice lengths are the unstrained crystal's, and the bare levels the strained film's.", "bare_work_function_eV": 4.13}, "fit": "3 cells of Ta₂Si(101) on 3 of LuNbO₄(010), with [11-1] along [101], in 77.6 Å² and 198 atoms; the film is strained by +3.7% and +1.9% in the plane and −1.6% along its normal", "values": {"electron_barrier_eV": 0.63, "hole_barrier_eV": 4.58, "work_of_separation_J_per_m2": 1.45, "shortest_distance_across_A": 1.78, "interface_dipole_eV": 0.04}, "standard_errors": {}, "definitions": {"electron_barrier_eV": "The substrate's conduction edge less the Fermi level.", "hole_barrier_eV": "The Fermi level less the substrate's valence edge.", "work_of_separation_J_per_m2": "The energy to part the interface into two relaxed slabs, with the film still strained.", "shortest_distance_across_A": "The shortest distance between an atom of the substrate and one of the film.", "interface_dipole_eV": "How far joining raises the film's levels against the substrate's, from where a common vacuum level puts them."}, "search": ["the learned potential PET-MAD, with D3's dispersion, relaxed 32 placings, and has a work of separation of 1.70 J/m² for this one", "LuNbO₄ ends, before relaxing and in one cell of its face, in O₂, LuNb at 1.0 Å, O₂ at 1.9 Å, O₂ at 2.6 Å", "Ta₂Si ends, before relaxing and in one cell of its face, in Ta, Si at 0.3 Å, Ta at 0.7 Å, Ta at 1.9 Å"], "other_endings": [], "bonding": "shortest distance across 1.78 Å (Si–O, the film's atom first); contacts within 1.17 times their covalent radii and 0.7 Å of both atoms' shortest: Si–O 1.3 per nm² at 1.78 Å, Ta–O 9.0 per nm² at 1.96–2.34 Å, Si–Nb 1.3 per nm² at 2.77 Å, Si–Lu 2.6 per nm² at 3.05–3.17 Å", "structure": {"cell_A": [[0.346, 5.151, 0.0], [-15.057, 0.0, 0.0], [0.0, 0.0, 46.08]], "symbols": "O O Lu Nb O O O O Nb Lu O O O O Lu Nb O O O O Nb Lu O O O O Lu Nb O O O O Nb Lu O O O O Lu Nb O O O O Nb Lu O O O O Lu Nb O O O O Nb Lu O O O O Lu Nb O O O O Nb Lu O O O O Lu Nb O O O O Nb Lu O O O O Lu Nb O O O O Nb Lu O O O O Lu Nb O O O O Nb Lu O O O O Lu Nb O O O O Nb Lu O O O O Lu Nb O O O O Nb Lu O O O O Lu Nb O O O O Nb Lu O O Ta Si Ta Ta Si Ta Ta Si Ta Ta Si Ta Ta Si Ta Ta Si Ta Ta Si Ta Ta Si Ta Ta Si Ta Ta Si Ta Ta Si Ta Ta Si Ta Ta Si Ta Ta Si Ta Ta Si Ta Ta Si Ta Ta Si Ta Ta Si Ta", "substrate_atoms": 144, "positions_from_the_learned_potential_A": [[-9.91, 4.06, 6.92], [-7.31, 1.11, 6.92], [-8.61, 2.58, 7.92], [-6.28, 0.01, 7.95], [-7.15, 3.91, 8.79], [-5.05, 1.25, 8.8], [-7.61, 1.31, 9.59], [-9.6, 3.85, 9.6], [-8.78, 0.0, 10.37], [-6.1, 2.58, 10.61], [-4.97, 0.86, 11.49], [-7.23, 4.29, 11.48], [-7.4, 1.71, 12.33], [-4.8, 3.44, 12.33], [-6.27, 0.0, 13.24], [-8.61, 2.58, 13.44], [-9.76, 1.28, 14.27], [-7.46, 3.87, 14.27], [-4.95, 3.87, 14.95], [-7.25, 1.28, 14.95], [-6.1, 2.58, 15.79], [-8.44, 5.15, 15.99], [-7.31, 3.44, 16.9], [-9.91, 1.71, 16.9], [-9.74, 4.28, 17.68], [-7.48, 0.87, 17.68], [-8.61, 2.58, 18.59], [-6.27, 0.0, 18.79], [-7.07, 3.86, 19.63], [-5.13, 1.29, 19.63], [-7.64, 1.29, 20.31], [-9.58, 3.86, 20.31], [-8.78, 0.0, 21.14], [-6.1, 2.58, 21.34], [-4.98, 0.87, 22.25], [-7.23, 4.28, 22.25], [-7.36, 1.74, 23.2], [-4.83, 3.4, 23.1], [-5.93, 5.08, 24.0], [-8.48, 2.62, 24.35], [-9.83, 1.46, 25.27], [-7.65, 4.12, 25.17], [-4.92, 3.69, 25.73], [-7.37, 1.61, 25.91], [-6.27, 2.86, 26.94], [-8.83, 0.45, 27.09], [-6.65, 4.63, 27.66], [-10.78, 1.52, 28.03], [-4.89, 4.06, 6.92], [-2.29, 1.11, 6.92], [-3.59, 2.58, 7.92], [-1.26, 0.01, 7.95], [-2.13, 3.91, 8.79], [-0.03, 1.25, 8.8], [-2.59, 1.31, 9.59], [-4.59, 3.85, 9.6], [-3.76, 0.0, 10.37], [-1.08, 2.58, 10.61], [0.05, 0.86, 11.49], [-2.21, 4.29, 11.48], [-2.38, 1.71, 12.33], [0.22, 3.44, 12.33], [-1.25, 0.0, 13.24], [-3.59, 2.58, 13.44], [-4.74, 1.28, 14.27], [-2.44, 3.87, 14.27], [0.07, 3.87, 14.95], [-2.23, 1.28, 14.95], [-1.08, 2.58, 15.79], [-3.76, 0.0, 15.99], [-2.29, 3.44, 16.9], [-4.89, 1.71, 16.9], [-4.72, 4.28, 17.68], [-2.47, 0.87, 17.68], [-3.59, 2.58, 18.59], [-1.25, 0.0, 18.79], [-2.06, 3.86, 19.63], [-0.11, 1.29, 19.63], [-2.62, 1.29, 20.31], [-4.57, 3.86, 20.31], [-3.76, 0.0, 21.14], [-1.08, 2.58, 21.34], [0.04, 0.87, 22.25], [-2.21, 4.28, 22.25], [-2.38, 1.72, 23.1], [-14.81, 3.44, 23.02], [-0.96, 5.1, 23.9], [-3.69, 2.44, 24.2], [-4.62, 0.97, 24.87], [-2.37, 3.65, 25.1], [0.2, 3.79, 25.6], [-2.22, 1.07, 25.74], [-1.05, 2.45, 26.32], [-3.4, 4.96, 26.68], [-1.97, 3.27, 27.74], [-4.76, 1.64, 27.35], [0.13, 4.06, 6.92], [-12.33, 1.11, 6.92], [-13.63, 2.58, 7.92], [-11.29, 0.01, 7.95], [-12.17, 3.91, 8.79], [-10.07, 1.25, 8.8], [-12.63, 1.31, 9.59], [-14.62, 3.85, 9.6], [-13.8, 0.0, 10.37], [-11.12, 2.58, 10.61], [-9.99, 0.86, 11.49], [-12.25, 4.29, 11.48], [-12.42, 1.71, 12.33], [-9.82, 3.44, 12.33], [-11.29, 0.0, 13.24], [-13.63, 2.58, 13.44], [-14.78, 1.28, 14.27], [-12.48, 3.87, 14.27], [-9.97, 3.87, 14.95], [-12.27, 1.28, 14.95], [-11.12, 2.58, 15.79], [-13.8, 0.0, 15.99], [-12.33, 3.44, 16.9], [-14.93, 1.71, 16.9], [-14.75, 4.28, 17.68], [-12.5, 0.87, 17.68], [-13.63, 2.58, 18.59], [-11.29, 0.0, 18.79], [-12.09, 3.86, 19.63], [-10.15, 1.29, 19.63], [-12.66, 1.29, 20.31], [-14.6, 3.86, 20.31], [-13.8, 0.0, 21.14], [-11.12, 2.58, 21.34], [-9.99, 0.87, 22.25], [-12.24, 4.28, 22.25], [-12.43, 1.73, 22.97], [-9.83, 3.45, 23.36], [-11.3, 0.11, 23.87], [-13.62, 2.57, 24.12], [-14.84, 1.29, 24.91], [-12.25, 3.78, 24.99], [-9.88, 3.94, 26.95], [-12.35, 1.24, 25.55], [-11.23, 2.61, 26.45], [-13.41, 5.1, 26.5], [-12.72, 3.28, 27.52], [-0.05, 1.32, 27.53], [-10.01, 2.05, 39.1], [-7.41, 1.87, 39.16], [-8.02, 4.51, 38.51], [-10.58, 4.84, 37.46], [-11.5, 2.35, 37.06], [-8.8, 2.12, 36.74], [-7.98, 4.56, 35.53], [-10.57, 0.95, 35.18], [-11.1, 3.59, 34.81], [-8.78, 2.07, 33.59], [-9.33, 4.7, 33.22], [-11.85, 1.15, 32.9], [-11.12, 3.55, 31.54], [-8.42, 3.3, 31.29], [-9.25, 0.78, 30.96], [-11.82, 1.06, 29.82], [-7.5, 1.95, 29.35], [-9.79, 3.19, 29.09], [0.15, 3.77, 39.1], [-12.31, 3.58, 39.16], [-13.27, 1.08, 38.51], [-0.77, 1.4, 37.46], [-1.35, 4.07, 37.06], [-13.7, 3.84, 36.74], [-13.23, 1.13, 35.53], [-0.42, 2.67, 35.18], [-1.3, 0.15, 34.81], [-13.67, 3.84, 33.64], [-14.53, 1.35, 33.27], [-1.73, 2.89, 32.94], [-1.29, 0.19, 31.77], [-13.29, 5.12, 31.42], [-14.23, 2.65, 31.01], [-1.82, 3.01, 29.82], [-12.67, 3.84, 29.2], [-14.98, 0.5, 29.35], [-5.1, 0.34, 39.1], [-2.51, 0.15, 39.16], [-3.12, 2.8, 38.51], [-5.67, 3.12, 37.46], [-6.6, 0.63, 37.06], [-3.9, 0.41, 36.74], [-3.08, 2.84, 35.53], [-5.32, 4.38, 35.18], [-6.2, 1.87, 34.81], [-3.88, 0.41, 33.66], [-4.41, 3.05, 33.27], [-6.66, 4.52, 32.91], [-6.22, 1.82, 31.74], [-3.49, 1.7, 31.43], [-4.05, 4.35, 30.99], [-6.59, 4.44, 29.7], [-2.6, 0.48, 29.48], [-4.89, 1.88, 29.29]], "relaxed_positions_A": [[-9.91, 4.06, 6.92], [-7.31, 1.11, 6.92], [-8.61, 2.58, 7.92], [-6.28, 0.01, 7.95], [-7.15, 3.91, 8.79], [-5.05, 1.25, 8.8], [-7.61, 1.31, 9.59], [-9.6, 3.85, 9.6], [-8.78, 0.0, 10.37], [-6.1, 2.58, 10.61], [-4.97, 0.86, 11.49], [-7.23, 4.29, 11.48], [-7.4, 1.71, 12.33], [-4.8, 3.44, 12.33], [-6.27, 0.0, 13.24], [-8.61, 2.58, 13.44], [-9.76, 1.28, 14.27], [-7.46, 3.87, 14.27], [-4.95, 3.87, 14.95], [-7.25, 1.28, 14.95], [-6.1, 2.58, 15.79], [-8.44, 5.15, 15.99], [-7.31, 3.44, 16.9], [-9.91, 1.71, 16.9], [-9.74, 4.28, 17.68], [-7.48, 0.87, 17.68], [-8.61, 2.58, 18.59], [-6.27, 0.0, 18.79], [-7.07, 3.86, 19.63], [-5.13, 1.29, 19.63], [-7.64, 1.29, 20.31], [-9.58, 3.86, 20.31], [-8.78, 0.0, 21.14], [-6.1, 2.58, 21.34], [-4.98, 0.87, 22.25], [-7.23, 4.28, 22.25], [-7.37, 1.71, 23.1], [-4.85, 3.41, 23.04], [-5.95, 5.07, 24.03], [-8.49, 2.59, 24.28], [-9.82, 1.44, 25.21], [-7.67, 4.06, 25.12], [-4.94, 3.66, 25.66], [-7.3, 1.49, 25.76], [-6.3, 2.77, 26.92], [-8.79, 0.4, 26.99], [-6.65, 4.55, 27.59], [-10.8, 1.54, 27.97], [-4.89, 4.06, 6.92], [-2.29, 1.11, 6.92], [-3.59, 2.58, 7.92], [-1.26, 0.01, 7.95], [-2.13, 3.91, 8.79], [-0.03, 1.25, 8.8], [-2.59, 1.31, 9.59], [-4.59, 3.85, 9.6], [-3.76, 0.0, 10.37], [-1.08, 2.58, 10.61], [0.05, 0.86, 11.49], [-2.21, 4.29, 11.48], [-2.38, 1.71, 12.33], [0.22, 3.44, 12.33], [-1.25, 0.0, 13.24], [-3.59, 2.58, 13.44], [-4.74, 1.28, 14.27], [-2.44, 3.87, 14.27], [0.07, 3.87, 14.95], [-2.23, 1.28, 14.95], [-1.08, 2.58, 15.79], [-3.76, 0.0, 15.99], [-2.29, 3.44, 16.9], [-4.89, 1.71, 16.9], [-4.72, 4.28, 17.68], [-2.47, 0.87, 17.68], [-3.59, 2.58, 18.59], [-1.25, 0.0, 18.79], [-2.06, 3.86, 19.63], [-0.11, 1.29, 19.63], [-2.62, 1.29, 20.31], [-4.57, 3.86, 20.31], [-3.76, 0.0, 21.14], [-1.08, 2.58, 21.34], [0.04, 0.87, 22.25], [-2.21, 4.28, 22.25], [-2.38, 1.71, 23.04], [-14.82, 3.44, 22.98], [-0.97, 5.1, 23.9], [-3.71, 2.43, 24.16], [-4.61, 0.94, 24.81], [-2.38, 3.65, 25.01], [0.18, 3.81, 25.56], [-2.23, 1.05, 25.66], [-1.07, 2.45, 26.28], [-3.41, 4.94, 26.59], [-2.03, 3.29, 27.64], [-4.7, 1.62, 27.26], [0.13, 4.06, 6.92], [-12.33, 1.11, 6.92], [-13.63, 2.58, 7.92], [-11.29, 0.01, 7.95], [-12.17, 3.91, 8.79], [-10.07, 1.25, 8.8], [-12.63, 1.31, 9.59], [-14.62, 3.85, 9.6], [-13.8, 0.0, 10.37], [-11.12, 2.58, 10.61], [-9.99, 0.86, 11.49], [-12.25, 4.29, 11.48], [-12.42, 1.71, 12.33], [-9.82, 3.44, 12.33], [-11.29, 0.0, 13.24], [-13.63, 2.58, 13.44], [-14.78, 1.28, 14.27], [-12.48, 3.87, 14.27], [-9.97, 3.87, 14.95], [-12.27, 1.28, 14.95], [-11.12, 2.58, 15.79], [-13.8, 0.0, 15.99], [-12.33, 3.44, 16.9], [-14.93, 1.71, 16.9], [-14.75, 4.28, 17.68], [-12.5, 0.87, 17.68], [-13.63, 2.58, 18.59], [-11.29, 0.0, 18.79], [-12.09, 3.86, 19.63], [-10.15, 1.29, 19.63], [-12.66, 1.29, 20.31], [-14.6, 3.86, 20.31], [-13.8, 0.0, 21.14], [-11.12, 2.58, 21.34], [-9.99, 0.87, 22.25], [-12.24, 4.28, 22.25], [-12.41, 1.72, 22.94], [-9.85, 3.44, 23.29], [-11.31, 0.12, 23.88], [-13.61, 2.58, 24.09], [-14.83, 1.29, 24.85], [-12.28, 3.81, 24.93], [-9.91, 3.99, 26.82], [-12.38, 1.24, 25.5], [-11.22, 2.64, 26.41], [-13.43, 5.12, 26.45], [-12.67, 3.34, 27.49], [-0.06, 1.34, 27.44], [-10.0, 2.09, 39.07], [-7.4, 1.9, 39.13], [-8.01, 4.55, 38.48], [-10.57, 4.88, 37.43], [-11.49, 2.39, 37.04], [-8.79, 2.16, 36.71], [-7.97, 4.6, 35.51], [-10.56, 0.99, 35.15], [-11.09, 3.62, 34.78], [-8.8, 2.11, 33.53], [-9.32, 4.73, 33.18], [-11.85, 1.19, 32.87], [-11.07, 3.61, 31.44], [-8.39, 3.34, 31.22], [-9.2, 0.81, 30.92], [-11.77, 1.08, 29.77], [-7.47, 1.92, 29.28], [-9.76, 3.18, 29.02], [0.15, 3.81, 39.07], [-12.31, 3.62, 39.13], [-13.26, 1.12, 38.48], [-0.76, 1.44, 37.43], [-1.34, 4.1, 37.04], [-13.7, 3.88, 36.71], [-13.22, 1.16, 35.51], [-0.41, 2.7, 35.15], [-1.29, 0.19, 34.78], [-13.69, 3.91, 33.61], [-14.51, 1.4, 33.25], [-1.72, 2.89, 32.9], [-1.25, 0.25, 31.74], [-13.27, 5.14, 31.37], [-14.18, 2.64, 30.98], [-1.78, 2.98, 29.75], [-12.69, 3.87, 29.19], [-14.99, 0.53, 29.31], [-5.09, 0.38, 39.07], [-2.5, 0.19, 39.13], [-3.11, 2.83, 38.48], [-5.66, 3.16, 37.43], [-6.59, 0.67, 37.04], [-3.89, 0.44, 36.71], [-3.07, 2.88, 35.51], [-5.31, 4.42, 35.15], [-6.19, 1.91, 34.78], [-3.9, 0.48, 33.6], [-4.39, 3.1, 33.22], [-6.66, 4.55, 32.87], [-6.17, 1.9, 31.67], [-3.47, 1.71, 31.36], [-4.0, 4.35, 30.93], [-6.54, 4.45, 29.63], [-2.54, 0.46, 29.44], [-4.87, 1.8, 29.21]], "largest_force_eV_per_A": 0.056}, "notes_on_the_results": {"warnings": ["The joined cell has rearranged, moving an atom of O in LuNbO₄ by 1.3 Å, and another search could end elsewhere."]}, "run_times": ["structure search with the learned potential PET-MAD and D3 (198 atoms): 735 s on 16 vCPUs (AMD EPYC).", "r²SCAN+rVV10 potentials and edges of a bulk crystal in our DFT code (12 atoms): 8 s on 16 vCPUs (AMD EPYC).", "HSE06 band edges of a bulk crystal in our DFT code (12 atoms): 42 s on 16 vCPUs (AMD EPYC).", "r²SCAN+rVV10 relaxation of a slab in our DFT code, 3 runs (144 to 198 atoms): 573 to 14,705 s each on 16 vCPUs (AMD EPYC).", "r²SCAN+rVV10 single point of a slab in our DFT code, 2 runs (144 to 198 atoms): 482 to 3,338 s each on 16 vCPUs (AMD EPYC).", "r²SCAN+rVV10 relaxation of a slab in our DFT code (54 atoms): 105 s on 16 vCPUs (AMD EPYC).", "r²SCAN+rVV10 single point of a slab in our DFT code (54 atoms): 43 s on 16 vCPUs (AMD EPYC)."]}